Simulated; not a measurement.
{"property": "segregation of a dopant, solute or vacancy to a planar fault", "host": "InN", "host_structure": "wurtzite", "fault": "I2 stacking fault on (0 0 0 1)", "guest": "O on a site of N, at a charge of +1", "series": ["Guests on sites of N at the I2 stacking fault on (0 0 0 1) in wurtzite InN"], "definition": "A segregation energy is that of the cell with the guest at a site, less that with it at the reference, 11.1 Å from the fault's middle. A negative one means that the fault binds the guest. The cell has a uniform background of opposite charge, and no free carriers. The record is for this charge alone, which needn't be the stable one. The fault is polar: in r²SCAN an electron's potential energy steps by −0.19 eV across it, as the height rises towards the cation face. So a positive guest lies 0.190 eV higher anywhere above the fault, until free carriers screen the step. Its energies are shifted to count from the crystal on the other side, with the repeated cell's own field taken out. Every method takes r²SCAN's step, so they agree more than they otherwise would.", "method": "r²SCAN, with plane waves and PAW, in a fixed periodic cell of 192 sites, in which the faults lie 23 Å apart and the guest 12.3 Å from its images. The learned potential PET-MAD, which knows no charge, relaxed 24 starts, with the guest or its neighbours pushed off each site. r²SCAN relaxed every atom, from each ideal site, shaken and without symmetry. The plane waves faded out smoothly about a cutoff of 540 eV, with Gaussian smearing of 0.01 eV, and energies are taken to zero width. The k-mesh was 2×2×1, shifted off Γ. The DFT code's search for lower electronic states ran on each final structure, and included magnetic ones. HSE06 and PBEsol repeated the main sites as single points on r²SCAN's structures, at 510 and 510 eV. The structures were scaled by 0.998 for PBEsol, which brings the pure host to that functional's own volume. There is no spin–orbit coupling, and no vibration or temperature. Neighbours are listed out to 2.64 Å, or to 1.22 times the nearest one's distance if that is more.", "known_errors": "No segregation energy has been checked against a measurement. Wider or longer cells moved ten guests' energies by 0.003 eV (3%) on average, and at most by 0.019. A search with about three times the starts, and harder shakes, changed one of 32 cases drawn at random by over 0.01 eV: an interstitial H, by 0.08. None of those guests had a lone pair.", "segregation_energy_on_the_site_nearest_the_fault's_middle_eV": {"r2SCAN": 0.086, "HSE06": 0.082, "PBEsol": 0.088}, "agreement": "The methods agree on the sign. They span 0.006, or 7% of their mean size.", "lowest_site_near_the_fault": {"height_ang": -3.22, "segregation_energy_eV": {"r2SCAN": 0.0, "HSE06": -0.006, "PBEsol": 0.006}}, "sites": [{"height_ang": -0.35, "segregation_energy_eV": {"r2SCAN": 0.086, "HSE06": 0.082, "PBEsol": 0.088}, "r2SCAN": {"without_the_guest": {"stacking": "cubic", "neighbours_ang": "3 In at 2.166, 1 In at 2.174", "bader_charge_e": -1.53}, "neighbours_ang": "3 In at 2.235, 1 In at 2.254", "move_off_the_site_ang": 0.0, "bader_charge_e": -1.3, "gap_on_a_mesh_that_misses_the_band_edges_eV": 1.02}}, {"height_ang": 2.52, "segregation_energy_eV": {"r2SCAN": 0.182, "HSE06": 0.185, "PBEsol": 0.177}, "r2SCAN": {"without_the_guest": {"stacking": "cubic", "neighbours_ang": "3 In at 2.164, 1 In at 2.174", "bader_charge_e": -1.54}, "neighbours_ang": "3 In at 2.234, 1 In at 2.253", "move_off_the_site_ang": 0.0, "bader_charge_e": -1.3, "gap_on_a_mesh_that_misses_the_band_edges_eV": 1.0}}, {"height_ang": -3.22, "segregation_energy_eV": {"r2SCAN": 0.0, "HSE06": -0.006, "PBEsol": 0.006}, "r2SCAN": {"without_the_guest": {"stacking": "hexagonal", "neighbours_ang": "4 In at 2.165", "bader_charge_e": -1.54}, "neighbours_ang": "3 In at 2.234, 1 In at 2.241", "move_off_the_site_ang": 0.01, "bader_charge_e": -1.3, "gap_on_a_mesh_that_misses_the_band_edges_eV": 1.08}}, {"height_ang": 5.39, "segregation_energy_eV": {"r2SCAN": 0.194}, "r2SCAN": {"without_the_guest": {"stacking": "hexagonal", "neighbours_ang": "3 In at 2.162, 1 In at 2.168", "bader_charge_e": -1.55}, "neighbours_ang": "3 In at 2.233, 1 In at 2.240", "move_off_the_site_ang": 0.0, "bader_charge_e": -1.31, "gap_on_a_mesh_that_misses_the_band_edges_eV": 1.01}}, {"height_ang": -8.95, "segregation_energy_eV": {"r2SCAN": -0.001}, "r2SCAN": {"without_the_guest": {"stacking": "hexagonal", "neighbours_ang": "3 In at 2.163, 1 In at 2.168", "bader_charge_e": -1.55}, "neighbours_ang": "3 In at 2.233, 1 In at 2.243", "move_off_the_site_ang": 0.01, "bader_charge_e": -1.31, "gap_on_a_mesh_that_misses_the_band_edges_eV": 1.14}}, {"height_ang": 11.12, "role": "the reference", "stands_at_eV": 0.19, "r2SCAN": {"without_the_guest": {"stacking": "hexagonal", "neighbours_ang": "3 In at 2.163, 1 In at 2.168", "bader_charge_e": -1.55}, "neighbours_ang": "3 In at 2.233, 1 In at 2.242", "move_off_the_site_ang": 0.01, "bader_charge_e": -1.31, "gap_on_a_mesh_that_misses_the_band_edges_eV": 1.08}}], "clean_fault_r2SCAN": {"energy_mJ_per_m2": 83.4, "expansion_along_the_normal_ang": 0.038, "volume_for_each_site_ang3": 15.62}, "perfect_crystal_r2SCAN": {"space_group": "P6_3mc (186)", "unstrained_cell_to_which_the_indices_refer": {"a_ang": 3.548, "b_ang": 3.548, "c_ang": 5.722, "alpha": 90.0, "beta": 90.0, "gamma": 120.0}, "bulk_modulus_at_fixed_shape_and_sites_GPa": 140, "unstrained_gap_eV": 0.08}, "structures_r2SCAN": {"about": "The atoms are those nearest the guest, in Å from it, with z along the fault's normal.", "cell_ang": [[10.643, -6.145, 0.0], [0.0, 12.289, 0.0], [-1.774, -1.024, 22.926]], "at_a_height_of_-0.35_ang": ["O 0.000 0.000 0.000", "In 1.831 1.057 0.725", "In 0.000 -2.114 0.726", "In -1.831 1.057 0.725", "In -0.001 0.000 -2.254", "N -1.774 -1.024 -2.856", "N -0.001 2.048 -2.856", "N 1.773 -1.024 -2.856", "N 1.761 1.017 2.867", "N 0.000 -2.034 2.867", "N -1.762 1.017 2.867", "N 1.761 3.066 -0.007", "N 3.536 -0.007 -0.007", "N -1.775 -3.058 -0.006", "N 1.775 -3.059 -0.006", "N -3.536 -0.008 -0.007", "N -1.762 3.066 -0.006"], "at_the_reference": ["O 0.000 0.000 0.000", "In -1.832 -1.057 0.716", "In 0.000 2.115 0.716", "In 1.832 -1.058 0.716", "In -0.001 0.000 -2.242", "N 1.773 -1.024 -2.836", "N -0.001 2.048 -2.836", "N -1.774 -1.024 -2.836", "N -1.764 -1.019 2.855", "N 0.000 2.037 2.855", "N 1.765 -1.019 2.855", "N -1.760 -3.067 -0.003", "N 1.777 3.058 -0.003", "N 3.537 0.009 -0.003", "N 1.760 -3.068 -0.003", "N -3.537 0.010 -0.003", "N -1.776 3.058 -0.003", "In 0.000 0.000 3.580"]}, "run_times": ["r²SCAN relaxation of the perfect crystal, in the DFT code (4 atoms): 14 s on 8 vCPUs (AMD EPYC).", "r²SCAN relaxation of a fault, with single points of it and of the perfect crystal, in the DFT code, 2 runs (16 to 36 atoms): 78 to 188 s each on 16 vCPUs (AMD EPYC).", "a search of a guest's sites and forms on the learned potential PET-MAD (192 atoms): 170 s on 16 vCPUs (AMD EPYC).", "r²SCAN runs of the wide cell without a guest, in the DFT code, 2 runs (192 atoms): 73 to 160 s each on 16 vCPUs (AMD EPYC, Intel Xeon).", "r²SCAN relaxation and single point of a guest at one site, in the DFT code, 6 runs (192 atoms): 301 to 1,073 s each on 16 vCPUs (AMD EPYC, Intel Xeon).", "HSE06 single points on r²SCAN's structures, in the DFT code (192 atoms): 101 s on one H100.", "PBEsol search for the perfect crystal's volume, in the DFT code (4 atoms): 5 s on 8 vCPUs (AMD EPYC).", "PBEsol single points on r²SCAN's structures, in the DFT code, 4 runs (192 atoms): 306 to 589 s each on 16 vCPUs (AMD EPYC 9755, Intel Xeon 6975P-C, Intel Xeon Platinum 8488C)."]}